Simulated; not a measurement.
{"formula": "BaSrAu", "space_group": "Pbca", "property": "orbital make-up of the electronic states", "method": {"name": "r²SCAN, with Löwdin's projections of the states", "program": "our DFT code", "known_error": "In our tests on 61 crystals, our DFT code and VASP agreed within 0.05 eV on a centre and 1 point on a share nine times in ten, but another choice of orbitals often changes a share by 10 to 60% of itself, and typically moves a centre by 0.1 eV, or by 0.3 for an early metal's d and 0.7 for a metal's p."}, "notes": ["Our DFT code projects the states on free atoms' orbitals, made orthogonal by Löwdin's method, and our own script averages over energy, so counts and shares are approximate.", "A shell's centre is the mean energy of the middle 80% of its filled states, over all its element's atoms, and its marks are the means around their 10% and 90% points. Its count includes its share of the bonds, so a formally empty shell has one too.", "Energies are from the Fermi level, and states are counted down to −12 eV, or −17 for Ba 5p. A shell may have gaps between its marks, so its centre is a mean and needn't be a level. Weight in a distant band can pull a mark far out, and the centre too.", "Densities of states are of both spins, and are converged to about 5%, except beside narrow peaks and in dips. Those at the Fermi level are averaged over about 0.1 eV, so beside a steep edge they take in its tail.", "The rest of the states lies in shells that aren't named, such as most elements' outer s, or in no orbital, as between the atoms. Most metals' empty p shells aren't projected on, so their neighbours' counts and shares take in part of that weight.", "The empty d shells of Ba and Sr are projected on for the shares, and not for the counts.", "The d shells of Ba and Sr are wide enough to take in part of the neighbours' states, so their weight at the Fermi level can be too high.", "These states are calculated without spin–orbit coupling, which would split Au 5d and Ba 5p."], "caution": "The crystal's structure or ground state is in some doubt; see the notes after the results.", "structure": {"cell": {"a": 7.812, "b": 15.36, "c": 8.12}, "sites": [["Ba", "8c", 0.0084, 0.0322, 0.2351], ["Sr", "8c", 0.1579, 0.7112, 0.8774], ["Au", "8c", 0.2173, 0.1132, 0.5521]], "relaxed_in": "r²SCAN", "starting_structure": "a guess, made by putting other elements into another crystal's structure, and relaxing or resizing it with learned potentials"}, "values": {"filled_shells": {"Ba 5p": {"electrons_per_atom": 6.0, "centre_eV": -14.48, "lower_mark_eV": -14.8, "upper_mark_eV": -14.2}, "Au 5d": {"electrons_per_atom": 9.9, "centre_eV": -4.77, "lower_mark_eV": -4.9, "upper_mark_eV": -4.7}}, "states_at_the_fermi_level_per_eV_per_atom": 0.92, "mean_states_per_eV_per_atom_in_ranges_from_the_fermi_level": {"−1.5 to 0 eV": 0.62, "−0.3 to 0 eV": 0.76, "0 to 0.3 eV": 0.98, "0 to 1.5 eV": 1.21}, "shares_at_the_fermi_level_percent": {"Ba 5d": 43, "Sr 4d": 29, "Au 5d": 1, "the rest": 27}, "states_at_the_fermi_level_per_eV_per_atom_of_its_element": {"Ba 5d": 1.18, "Sr 4d": 0.79, "Au 5d": 0.041}}, "ground_state": {"method": "r²SCAN", "program": "our DFT code", "energy_above_hull_meV_per_atom": 11, "magnetic_order": "none"}, "notes_on_the_results": {"notes": ["Within 1.5 eV of the Fermi level the density of states, per eV and atom and averaged over about 0.1 eV, is highest (1.65) at +1.25 eV. Within 1.5 eV of the Fermi level it is lowest (0.24) at −0.60 eV.", "The remaining notes are on the crystal's structure and ground state.", "Learned potentials relaxed some other structures of this formula and put them higher, and DFT didn't calculate them, so one may still be lower."]}, "run_times": {"this_property": ["Our DFT code, r²SCAN single point with density of states, 2 runs (24 atoms, 75 k-points, 360-point k-mesh for the density of states): 92 s to 1.8 min each on 16 vCPUs (AMD EPYC).", "Of these, the runs added for the analysis of the shells (methods run: r²SCAN) used 25 vCPU-minutes.", "Of these, the runs added for the analysis of the Fermi level (methods run: r²SCAN) used 28 vCPU-minutes.", "A calculation may also rest on runs that weren't added for it."]}}